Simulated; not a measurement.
{"material": "amorphous SiO₂ on 4H-SiC(0001), slab 1 of 3", "what": "A dielectric film's permittivity, and the inverse capacitance of its ideal interface, calculated in r²SCAN+rVV10", "check_against_measurements": "Neither the interface capacitance nor the permittivity was checked against measurements on such a channel. On six capacitors the same method's interface capacitance failed its check, doing worse than guessing. So it is only this model interface's, and shouldn't be taken for a real device's.", "starting_cell": "A slab has 16 Å of the channel, at r²SCAN's lattice from VASP, under 13 Å of the insulator, in a cell of 57 Å² with vacuum on both sides. Hydrogen closes the channel's back, and one of its deep planes is held. The film is one small network of tetrahedra, which stands in for the glass but repeats with the cell. Its own bonds all join a cation to an anion, hydrogen closes its top, and the interface is abrupt, with no interlayer. The channel has 7 cut bonds. By our own rule, those of its less electronegative atoms go to the film's anions, and any others to its cations. 16 networks were annealed by switching bonds under a model of springs. The learned potential PET-MAD relaxed 12 of low energy, of which 12 kept their bonds. r²SCAN in our DFT code (PAW, 500 eV) relaxed the lowest 3 of those to 0.04 eV/Å. The runs that made it aren't among those below.", "relaxation": "r²SCAN+rVV10 in our DFT code relaxed that cell again, to 0.01 eV/Å, on r²SCAN's lattice, at which it leaves the channel in slight tension (about 0.6% in Ge), with no spin and with only its lowest 3 Å held. No atom moved more than 0.37 Å. It wasn't searched for unstable modes.", "warnings": ["The channel is only about 2 to 3 nm thick, so it is a quantum well and not a wafer's inversion layer. The inverse capacitance includes the carriers' depth in it, and so depends on its thickness, on their sign and density, and on whether the interface holds them. In many such cells they spread through the whole well.", "The k-mesh is too coarse to resolve the subbands away from Γ, or any other valleys, and there is no spin–orbit coupling. Neither effect was tested.", "So small a cell of a glass gives only rough values."], "definitions": "The permittivity is along the film's normal. For a film of thickness t, 1/C per area is t/(ε ε₀) plus this one interface's inverse capacitance, and a capacitor's other interface adds its own. t counts from an arbitrary plane between the two sides, at the height 24.11 Å in the structure below, and each Å by which that plane is moved into the film adds 11.29/ε m²/F. A negative value only means that the film acts thinner than t. The added oxide thickness is the same quantity in Å of SiO₂. The channel's quantum capacitance is left out, and is a further term in series, which can be far larger.", "with_relaxed_ions": {"method": "r²SCAN+rVV10, on 4×4 k-points with 0.026 eV of Fermi–Dirac smearing. A charged sheet over the film draws in 3×10¹² holes per cm², and the values come from a straight line through the potential's change in the film. The ions relax in its field, at 0 K, with the film free along its normal and in shear but clamped in its plane. Constant forces cancel those that the first relaxation left.", "program": "Our DFT code (PAW, 500 eV)", "known_error": "The inverse capacitance depends on the model by several m²/F. Two of CaF₂ on Si(111), with 20 and 30 Å of Si, differ by 3.2. Four of SiO₂ on Si(001), with different bonding, were nearly 5 apart in a trial, which missed our bar of 2.9. The permittivity's error is unknown here. In thicker, unstrained crystalline films on metals it was a median of 4% from measurements, but four of five above 30 were 18 to 110% too high.", "warnings": ["Some of these results are doubtful; see the notes after them."], "why_null": "The film is too thin or uneven for one permittivity, which varies by 14% in its middle. The inverse capacitance's own estimated error is 2.9 m²/F. This polar slab has a field of its own, stronger than the gate's. That holds the holes against the interface, which lowers the inverse capacitance.", "errors_from_the_lines_bend_and_any_leak_alone": {"permittivity": 0.6, "inverse_capacitance_m2_per_F": 3.0}, "static_permittivity": null, "inverse_interface_capacitance_m2_per_F": null, "added_oxide_thickness_A": null, "notes_on_the_results": {"warnings": ["The gate stack's results may be inaccurate because the permittivity varies by 13.7% near the middle of the film. Use a thicker film of one material."]}}, "with_frozen_ions": {"method": "r²SCAN+rVV10, on 4×4 k-points with 0.026 eV of Fermi–Dirac smearing. A charged sheet over the film draws in 3×10¹² holes per cm², and the values come from a straight line through the potential's change in the film. The ions are frozen.", "program": "Our DFT code (PAW, 500 eV)", "known_error": "The inverse capacitance depends on the model by several m²/F. Two of CaF₂ on Si(111), with 20 and 30 Å of Si, differ by 3.2. Four of SiO₂ on Si(001), with different bonding, were nearly 5 apart in a trial, which missed our bar of 2.9. The permittivity's error is unknown here. In thicker, unstrained crystalline films on metals it was 5% too high on average.", "warnings": ["Some of these results are doubtful; see the notes after them."], "why_null": "The film is too thin or uneven for one permittivity, which varies by 7% in its middle. The inverse capacitance's own estimated error is 2.6 m²/F. This polar slab has a field of its own, stronger than the gate's. That holds the holes against the interface, which lowers the inverse capacitance.", "errors_from_the_lines_bend_and_any_leak_alone": {"permittivity": 0.2, "inverse_capacitance_m2_per_F": 3.0}, "electronic_permittivity": null, "inverse_interface_capacitance_m2_per_F": null, "added_oxide_thickness_A": null, "notes_on_the_results": {"warnings": ["The gate stack's results may be inaccurate because the permittivity varies by 6.9% near the middle of the film. Use a thicker film of one material."]}}, "structure": {"about": "As relaxed above.", "cell_in_the_plane_A": [[8.139, 0.0], [4.069, 7.048]], "symbols": "Si Si Si Si Si Si Si C C C C C C C Si Si Si Si Si Si Si C C C C C C C Si Si Si Si Si Si Si C C C C C C C Si Si Si Si Si Si Si C C C C C C C Si Si Si Si Si Si Si C C C C C C C Si Si Si Si Si Si Si C C C C C C C Si Si Si Si Si Si Si C C C C C C C H H H H H H H Si Si Si Si Si Si Si Si Si Si Si Si Si Si Si Si Si Si Si O O O O O O O O O O O O O O O O O O O O O O O O O O O O O O O O O O O O O O O H H H H H", "positions_A": "0.03 0.02 23.30; 2.34 2.03 23.27; 5.24 0.97 23.30; 4.62 4.03 23.28; 7.52 3.04 23.30; 6.98 6.04 23.32; 9.90 5.01 23.28; 3.48 0.67 22.69; 2.91 3.69 22.60; 5.79 2.67 22.68; 5.24 5.70 22.70; 8.72 1.71 22.68; 8.14 4.71 22.70; 10.49 6.70 22.70; 3.49 0.67 20.80; 2.91 3.69 20.75; 5.80 2.68 20.79; 5.23 5.70 20.80; 8.72 1.69 20.79; 8.14 4.70 20.80; 10.47 6.71 20.80; 1.74 0.34 20.17; 4.07 2.34 20.15; 3.50 5.37 20.15; 6.97 1.34 20.17; 6.39 4.36 20.17; 9.29 3.36 20.15; 8.72 6.38 20.17; 1.74 0.34 18.28; 4.07 2.35 18.26; 3.49 5.37 18.27; 6.97 1.34 18.28; 6.39 4.36 18.28; 9.30 3.36 18.26; 8.72 6.38 18.28; 3.49 0.67 17.64; 2.91 3.69 17.64; 5.81 2.69 17.64; 5.23 5.71 17.64; 8.72 1.68 17.64; 8.14 4.70 17.64; 10.46 6.71 17.64; 3.49 0.67 15.75; 2.91 3.69 15.75; 5.81 2.69 15.75; 5.23 5.71 15.75; 8.72 1.68 15.75; 8.14 4.70 15.75; 10.46 6.71 15.75; 0.00 0.00 15.13; 2.32 2.01 15.13; 5.23 1.01 15.13; 4.65 4.03 15.13; 7.56 3.02 15.13; 6.98 6.04 15.12; 9.88 5.04 15.13; 4.07 7.05 13.24; 2.32 2.01 13.24; 5.23 1.01 13.24; 4.65 4.03 13.24; 7.56 3.02 13.24; 6.98 6.04 13.24; 9.88 5.04 13.24; 3.49 0.67 12.60; 2.91 3.69 12.60; 5.81 2.69 12.60; 5.23 5.71 12.60; 8.72 1.68 12.60; 8.14 4.70 12.60; 10.46 6.71 12.60; 3.49 0.67 10.72; 2.91 3.69 10.72; 5.81 2.69 10.72; 5.23 5.71 10.72; 8.72 1.68 10.72; 8.14 4.70 10.72; 10.46 6.71 10.72; 1.74 0.34 10.09; 4.07 2.35 10.09; 3.49 5.37 10.09; 6.98 1.34 10.09; 6.39 4.36 10.09; 9.30 3.36 10.09; 8.72 6.38 10.09; 1.74 0.34 8.20; 4.07 2.35 8.20; 3.49 5.37 8.20; 6.98 1.34 8.20; 6.39 4.36 8.20; 9.30 3.36 8.20; 8.72 6.38 8.20; 3.49 0.67 7.60; 2.91 3.69 7.60; 5.81 2.69 7.60; 5.23 5.71 7.60; 8.72 1.68 7.60; 8.14 4.70 7.60; 10.46 6.71 7.60; 3.49 0.67 6.50; 2.91 3.69 6.50; 5.81 2.69 6.50; 5.23 5.71 6.50; 8.72 1.68 6.50; 8.14 4.70 6.50; 10.46 6.71 6.50; 5.12 6.63 37.39; 4.57 3.78 30.99; 3.13 1.46 32.41; 11.43 6.32 30.17; 7.53 3.73 34.99; 2.79 3.74 28.72; 1.01 1.12 34.72; 8.33 0.40 26.49; 1.06 1.68 30.31; 7.13 3.01 26.50; 5.47 0.69 26.50; 4.61 3.99 35.93; 7.57 3.81 31.82; 2.91 3.67 25.54; 4.06 1.72 37.66; 9.14 5.94 36.58; 9.24 6.28 32.05; 6.99 6.06 26.56; 11.21 5.98 34.33; 4.39 4.01 24.92; 6.08 3.42 35.61; 5.55 6.66 27.09; 3.99 4.68 34.60; 2.32 1.00 31.08; 10.20 7.00 30.97; 4.24 0.34 32.73; 6.16 3.68 31.08; 10.90 6.93 26.91; 10.15 5.60 33.19; 10.42 6.38 35.69; 2.19 1.55 33.71; 7.31 3.12 24.90; 8.29 0.50 29.64; 3.83 2.89 32.13; 8.38 2.46 31.46; 4.12 3.26 29.52; 0.20 0.15 24.90; 4.16 5.35 31.15; 2.93 3.60 27.13; 8.38 5.12 31.32; 9.70 2.79 29.23; 1.55 0.27 35.99; 2.44 2.22 24.91; 8.35 1.99 26.90; 3.72 2.74 36.42; 10.02 4.80 24.93; 10.77 5.32 29.07; 8.49 2.48 35.30; 8.06 0.21 33.92; 8.21 7.01 27.10; 5.76 2.24 26.95; 4.67 5.09 37.11; 8.11 5.08 35.67; 6.99 6.05 24.95; 5.26 0.81 24.90; 7.37 3.95 33.41; 7.18 4.52 27.10; 4.34 0.22 37.10; 9.59 5.13 37.73; 8.04 0.34 37.93; 5.26 2.20 38.37; 6.23 6.56 38.35; 2.88 1.69 38.54"}, "run_times": ["r²SCAN+rVV10 relaxation of the stack in our DFT code (168 atoms): 307 s on 32 vCPUs (AMD EPYC).", "r²SCAN+rVV10 gating of the stack with frozen ions in our DFT code (168 atoms): 459 s on 16 vCPUs (AMD EPYC).", "r²SCAN+rVV10 gating of the stack with relaxed ions in our DFT code (168 atoms): 835 s on 32 vCPUs (AMD EPYC)."]}